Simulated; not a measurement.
{"subject": "Diffusion of W along the Σ7 (321)[-111] symmetric tilt boundary of Rh (fcc)", "series": ["Solutes and the host's own atoms diffusing along the Σ7 (321)[-111] symmetric tilt boundary of Rh (fcc), in which the moving element changes", "Diffusion of W along grain boundaries of Rh (fcc), in which the boundary changes", "Diffusion of W along the Σ7 (321)[-111] symmetric tilt boundary of metals, in which the host changes"], "method": "Plane-wave PAW r²SCAN, at a cutoff of 450 eV, with no spin–orbit coupling, zero-point energy, tunnelling or entropy. The periodic cell has 144 sites and one defect, 8.5 Å from its images. Its size is fixed, as are the atoms at its second boundary, 12.4 Å away. The perfect crystal's cell has 108 sites, and meshes that are about as dense. A learned potential proposed the defect's forms and the hops between them, some of several atoms at once, within about 4.5 Å of the boundary. An optimiser of ours then relaxed on r²SCAN's forces the forms that might be lowest, and the forms and saddles of the lowest routes, aiming at 0.03 eV/Å, on 5 k-points and with a Gaussian smearing of 0.25 eV. Those runs had no spin. It passed by those of the host's hops that the potential, corrected by the case's DFT results, put about 0.3 eV or more under their route's top. Hops in which atoms pass from site to site in a ring round the cell were left out. Each relaxed hop was traced from end to end, in steps that move no atom by more than about 1 Å, so a short one may have no points but its ends and its top. No frequencies were calculated. Each energy is a single point on 29 k-points, with a search for lower electronic states, extrapolated from a smearing of 0.15 eV. There the program solves a few k-points and interpolates to the rest, and the search's trials take a coarser mesh. The other methods are such single points on r²SCAN's deciding structures, on 29 k-points, scaled to their own volume of Rh: PBEsol (360 eV, lengths × 0.9943) and RPBE (360 eV, lengths × 1.0142). Lengths, charges and moments are r²SCAN's. A route is a chain of hops that carries W on without end, at least partly along the named direction, and its migration barrier is its highest point over that defect's lowest form. A guest and its vacancy or extra atom travel together, within about half the cell's width, so routes on which they part are left out. Each activation energy counts from the lowest state in its own cell, so where the boundary binds the mover it can have a higher one than the crystal and still carry more. An activation energy adds the cost of forming that defect from the lowest state of W in the same cell, with the host's atoms taken from or given to the perfect crystal.", "known_errors": "In random cases without a gap, a second search, twice as hard and on another potential, changed the easiest direction's value by 0.03 eV on average (2% of the mean value), and by over 0.1 eV in 4 of 32, and the other direction's by 0.02 eV on average (1% of the mean value), and by over 0.1 eV in 3 of 32. In tests, mostly of metals' grain boundaries, a new search in a cell of about twice the area changed the easiest direction's value by 0.15 eV on average (8% of the mean value), and by over 0.1 eV in 7 of 12, and the other direction's by 0.13 eV on average (6% of the mean value), and by over 0.1 eV in 3 of 11. One ordered boundary or interface at 0 K isn't a real one, which is more disordered and has many routes.", "lab_check": "This sort missed its lab check, of activation energies in metals. Differences between guests in one metal were off by 0.41 eV, or 148% of their measured size. Differences between metals' self-diffusion were off by 0.50 eV, or 54% of their measured size. Most guests' measurements are of the triple product, which includes segregation, and were compared with the route's top over the guest in the perfect crystal. The median of three of our higher-energy boundaries stood for a polycrystal. Each was taken in its easiest direction, though a real polycrystal needs the harder ones too.", "clean_boundary": {"method": "r²SCAN", "crystal": "fcc", "sigma": 7, "disorientation_deg": 38.21, "energy_J_m2": 1.349, "excess_volume_A": 0.25, "work_of_separation_J_m2": 4.01, "roomiest_hole_radius_A": 2.13, "roomiest_hole_radius_in_the_bulk_A": 1.9, "repeat_in_coincidence_cells": 1, "found_by": "A search of 1,778 trials on interatomic potentials, ranked by the learned PET-MAD, varied the grains' slide, the boundary's number of atoms and its repeat, at the crystal's composition. r²SCAN relaxed the lowest candidates, and this is the lowest of those that ended soundly, or the simplest that ties with it."}, "in_the_perfect_crystal": [{"defect": "W on a site", "searched": {"PET-MAD": {"starts": 5, "forms": 1}, "r²SCAN": {"forms": 1}}, "forms": [{"form": "A", "W": {"neighbours_A": {"Rh": [2.67, 2.67, 2.67, 2.67, 2.67, 2.67, 2.67, 2.67, 2.67, 2.67, 2.67, 2.67]}, "next_atom_beyond_those_A": 3.8, "Voronoi_volume_A3": 13.5, "from_the_nearest_Rh_site_A": 0.0, "Bader_charge_e": 1.19}, "over_the_lowest_form_eV": {"r²SCAN": 0.0}}], "lowest_form_over_the_lowest_state_of_W_here_eV": {"r²SCAN": 0.0, "PBEsol": 0.0, "RPBE": 0.0}}, {"defect": "W in place of Rh, with one Rh vacancy", "searched": {"PET-MAD": {"starts": 20, "forms": 6, "paths": 12}, "r²SCAN": {"forms": 3, "paths": 1}}, "forms": [{"form": "A", "W": {"neighbours_A": {"Rh": [2.65, 2.65, 2.65, 2.65, 2.67, 2.67, 2.68, 2.69, 2.69, 2.69, 2.69, 2.72]}, "next_atom_beyond_those_A": 3.78, "Voronoi_volume_A3": 13.5, "from_the_nearest_Rh_site_A": 0.04, "Bader_charge_e": 1.2}, "emptiest_Rh_site_before_it_was_emptied": {"neighbours_A": {"Rh": [2.69, 2.69, 2.69, 2.69, 2.69, 2.69, 2.69, 2.69, 2.69, 2.69, 2.69, 2.69]}, "next_atom_beyond_those_A": 3.8, "Voronoi_volume_A3": 13.7}, "nearest_atom_to_that_site_now_A": 2.64, "W_to_that_A": 5.33, "over_the_lowest_form_eV": {"r²SCAN": 0.0}}, {"form": "B", "W": {"neighbours_A": {"Rh": [2.67, 2.67, 2.67, 2.67, 2.67, 2.67, 2.67, 2.67, 2.67, 2.67, 2.67, 2.67]}, "next_atom_beyond_those_A": 3.8, "Voronoi_volume_A3": 13.5, "from_the_nearest_Rh_site_A": 0.0, "Bader_charge_e": 1.19}, "emptiest_Rh_site_before_it_was_emptied": {"neighbours_A": {"Rh": [2.69, 2.69, 2.69, 2.69, 2.69, 2.69, 2.69, 2.69, 2.69, 2.69, 2.69, 2.69]}, "next_atom_beyond_those_A": 3.8, "Voronoi_volume_A3": 13.7}, "nearest_atom_to_that_site_now_A": 2.63, "W_to_that_A": 7.11, "over_the_lowest_form_eV": {"r²SCAN": 0.05}}, {"form": "C", "W": {"neighbours_A": {"Rh": [2.62, 2.62, 2.62, 2.62, 2.67, 2.67, 2.67, 2.69, 2.69, 2.69, 2.69]}, "next_atom_beyond_those_A": 3.75, "Voronoi_volume_A3": 14.3, "from_the_nearest_Rh_site_A": 0.04, "Bader_charge_e": 1.18}, "emptiest_Rh_site_before_it_was_emptied": {"neighbours_A": {"Rh": [2.69, 2.69, 2.69, 2.69, 2.69, 2.69, 2.69, 2.69, 2.69, 2.69, 2.69, 2.69]}, "next_atom_beyond_those_A": 3.8, "Voronoi_volume_A3": 13.7}, "nearest_atom_to_that_site_now_A": 2.62, "W_to_that_A": 2.65, "over_the_lowest_form_eV": {"r²SCAN": 0.16}}], "lowest_form_over_the_lowest_state_of_W_here_eV": {"r²SCAN": 1.73, "PBEsol": 1.96, "RPBE": 1.62}, "main_hops": [{"hop": 1, "between_forms": ["C", "C"], "atoms_that_move_A": [["W", 2.61]], "W_at_the_top": {"neighbours_A": {"Rh": [2.43, 2.43, 2.43, 2.43, 2.89, 2.89, 2.91, 2.91]}, "next_atom_beyond_those_A": 3.53, "Voronoi_volume_A3": 16.9, "Bader_charge_e": 1.17}, "top_over_its_two_ends_eV": {"r²SCAN": [2.28, 2.28]}, "top_over_the_lowest_form_eV": {"r²SCAN": 2.44}}], "lowest_route_in_any_direction": {"hops_in_a_repeat": 4, "repeat_A": 2.69, "highest_hop": 1, "migration_barrier_eV": {"r²SCAN": 2.44, "PBEsol": 2.48, "RPBE": 2.28}}}, {"defect": "W as an interstitial, or on a site beside an interstitial Rh atom", "not_calculated": "The learned potential put this defect's forms, and any routes that it found, over 1 eV above another's."}], "at_the_boundary": [{"defect": "W on a site", "searched": {"PET-MAD": {"starts": 25, "forms": 9}, "r²SCAN": {"forms": 6}}, "forms": [{"form": "A", "W": {"height_A": 3.9, "neighbours_A": {"Rh": [2.64, 2.64, 2.66, 2.67, 2.67, 2.67, 2.67, 2.67, 2.68, 2.68, 2.69, 2.71]}, "next_atom_beyond_those_A": 3.79, "Voronoi_volume_A3": 13.5, "from_the_nearest_Rh_site_A": 0.04, "Bader_charge_e": 1.19}, "over_the_lowest_form_eV": {"r²SCAN": 0.0}}, {"form": "B", "W": {"height_A": 2.9, "neighbours_A": {"Rh": [2.58, 2.61, 2.64, 2.65, 2.66, 2.67, 2.67, 2.68, 2.68, 2.69, 2.7, 2.7]}, "next_atom_beyond_those_A": 3.78, "Voronoi_volume_A3": 13.3, "from_the_nearest_Rh_site_A": 0.05, "Bader_charge_e": 1.18}, "over_the_lowest_form_eV": {"r²SCAN": 0.02}}, {"form": "C", "W": {"height_A": 4.43, "neighbours_A": {"Rh": [2.65, 2.65, 2.65, 2.66, 2.66, 2.66, 2.67, 2.68, 2.68, 2.68, 2.69, 2.69]}, "next_atom_beyond_those_A": 3.78, "Voronoi_volume_A3": 13.4, "from_the_nearest_Rh_site_A": 0.02, "Bader_charge_e": 1.18}, "over_the_lowest_form_eV": {"r²SCAN": 0.1}}], "lowest_form_over_the_lowest_state_of_W_here_eV": {"r²SCAN": 0.0, "PBEsol": 0.0, "RPBE": 0.0}}, {"defect": "W in place of Rh, with one Rh vacancy", "searched": {"PET-MAD": {"starts": 292, "forms": 268, "paths": 402}, "r²SCAN": {"forms": 21, "paths": 8, "further_tops_looked_at": 7}}, "forms": [{"form": "A", "W": {"height_A": 2.81, "neighbours_A": {"Rh": [2.57, 2.61, 2.62, 2.63, 2.65, 2.68, 2.69, 2.71, 2.71, 2.71, 2.73, 2.74]}, "next_atom_beyond_those_A": 3.78, "Voronoi_volume_A3": 13.5, "from_the_nearest_Rh_site_A": 0.13, "Bader_charge_e": 1.19}, "emptiest_Rh_site_before_it_was_emptied": {"height_A": 0.52, "neighbours_A": {"Rh": [2.48, 2.52, 2.55, 2.58, 2.59, 2.6, 2.61, 2.64, 2.66]}, "next_atom_beyond_those_A": 3.45, "Voronoi_volume_A3": 14.0}, "nearest_atom_to_that_site_now_A": 2.24, "W_to_that_A": 4.77, "over_the_lowest_form_eV": {"r²SCAN": 0.0}}, {"form": "B", "W": {"height_A": 3.85, "neighbours_A": {"Rh": [2.62, 2.64, 2.65, 2.65, 2.65, 2.67, 2.68, 2.68, 2.69, 2.7, 2.7, 2.72]}, "next_atom_beyond_those_A": 3.78, "Voronoi_volume_A3": 13.5, "from_the_nearest_Rh_site_A": 0.09, "Bader_charge_e": 1.19}, "emptiest_Rh_site_before_it_was_emptied": {"height_A": 0.52, "neighbours_A": {"Rh": [2.48, 2.52, 2.55, 2.58, 2.59, 2.6, 2.61, 2.64, 2.66]}, "next_atom_beyond_those_A": 3.45, "Voronoi_volume_A3": 14.0}, "nearest_atom_to_that_site_now_A": 2.16, "W_to_that_A": 4.44, "over_the_lowest_form_eV": {"r²SCAN": 0.06}}, {"form": "C", "W": {"height_A": 2.87, "neighbours_A": {"Rh": [2.57, 2.62, 2.65, 2.66, 2.67, 2.67, 2.68, 2.68, 2.69, 2.69, 2.71, 2.73]}, "next_atom_beyond_those_A": 3.79, "Voronoi_volume_A3": 13.4, "from_the_nearest_Rh_site_A": 0.09, "Bader_charge_e": 1.17}, "emptiest_Rh_site_before_it_was_emptied": {"height_A": 0.52, "neighbours_A": {"Rh": [2.48, 2.52, 2.55, 2.58, 2.59, 2.6, 2.61, 2.64, 2.66]}, "next_atom_beyond_those_A": 3.45, "Voronoi_volume_A3": 14.0}, "nearest_atom_to_that_site_now_A": 2.16, "W_to_that_A": 4.47, "over_the_lowest_form_eV": {"r²SCAN": 0.08}}, {"form": "D", "W": {"height_A": 0.44, "neighbours_A": {"Rh": [2.5, 2.52, 2.56, 2.57, 2.57, 2.6, 2.62, 2.62, 2.63]}, "next_atom_beyond_those_A": 3.4, "Voronoi_volume_A3": 13.8, "from_the_nearest_Rh_site_A": 0.1, "Bader_charge_e": 1.16}, "emptiest_Rh_site_before_it_was_emptied": {"height_A": 0.52, "neighbours_A": {"Rh": [2.48, 2.52, 2.55, 2.58, 2.59, 2.6, 2.61, 2.64, 2.66]}, "next_atom_beyond_those_A": 3.45, "Voronoi_volume_A3": 14.0}, "nearest_atom_to_that_site_now_A": 2.11, "W_to_that_A": 4.31, "over_the_lowest_form_eV": {"r²SCAN": 0.19}}, {"form": "E", "W": {"height_A": 0.74, "neighbours_A": {"Rh": [2.34, 2.51, 2.56, 2.59, 2.6, 2.63, 2.89, 3.02]}, "next_atom_beyond_those_A": 3.08, "Voronoi_volume_A3": 15.4, "from_the_nearest_Rh_site_A": 0.18, "Bader_charge_e": 1.19}, "emptiest_Rh_site_before_it_was_emptied": {"height_A": 0.52, "neighbours_A": {"Rh": [2.48, 2.52, 2.55, 2.58, 2.59, 2.6, 2.61, 2.64, 2.66]}, "next_atom_beyond_those_A": 3.45, "Voronoi_volume_A3": 14.0}, "nearest_atom_to_that_site_now_A": 2.15, "W_to_that_A": 2.38, "over_the_lowest_form_eV": {"r²SCAN": 0.23}}], "lowest_form_over_the_lowest_state_of_W_here_eV": {"r²SCAN": 1.03, "PBEsol": 1.1, "RPBE": 0.91}, "main_hops": [{"hop": 1, "between_forms": ["one that isn't listed", "one that isn't listed"], "atoms_that_move_A": [["W", 2.1]], "W_at_the_top": {"height_A": 0.17, "neighbours_A": {"Rh": [2.55, 2.56, 2.59, 2.6, 2.64, 2.67, 2.88, 2.95, 3.03, 3.14]}, "next_atom_beyond_those_A": 3.31, "Voronoi_volume_A3": 16.5, "Bader_charge_e": 1.11}, "top_over_the_lowest_form_eV": {"r²SCAN": 1.02}}, {"hop": 2, "between_forms": ["one that isn't listed", "one that isn't listed"], "atoms_that_move_A": [["Rh", 2.12]], "Rh_at_the_top": {"height_A": 0.49, "neighbours_A": {"Rh": [2.37, 2.48, 2.5]}, "next_atom_beyond_those_A": 2.77, "Voronoi_volume_A3": 17.3, "Bader_charge_e": 0.03}, "top_over_the_lowest_form_eV": {"r²SCAN": 1.04}}, {"hop": 3, "between_forms": ["one that isn't listed", "one that isn't listed"], "atoms_that_move_A": [["Rh", 2.1]], "Rh_at_the_top": {"height_A": 0.52, "neighbours_A": {"Rh": [2.38, 2.49, 2.5, 2.7, 2.85, 2.99]}, "next_atom_beyond_those_A": 3.13, "Voronoi_volume_A3": 17.4, "Bader_charge_e": 0.01}, "top_over_the_lowest_form_eV": {"r²SCAN": 1.07}}, {"hop": 4, "between_forms": ["E", "D"], "atoms_that_move_A": [["W", 2.33], ["Rh", 2.08]], "W_at_the_top": {"height_A": 0.67, "neighbours_A": {"Rh": [2.37, 2.43, 2.47, 2.5, 2.62, 2.62, 2.7]}, "next_atom_beyond_those_A": 3.24, "Voronoi_volume_A3": 15.0, "Bader_charge_e": 1.22}, "top_over_its_two_ends_eV": {"r²SCAN": [0.85, 0.89]}, "top_over_the_lowest_form_eV": {"r²SCAN": 1.08}}], "lowest_route_along_[-111]": {"hops_in_a_repeat": 28, "repeat_A": {"[-111]": 2.19, "[1-45]": 8.21}, "highest_hop": 4, "migration_barrier_eV": {"r²SCAN": 1.08, "PBEsol": 1.12, "RPBE": 1.0}}, "lowest_route_along_[1-45]": {"hops_in_a_repeat": 28, "repeat_A": {"[-111]": 2.19, "[1-45]": 8.21}, "highest_hop": 4, "migration_barrier_eV": {"r²SCAN": 1.08, "PBEsol": 1.12, "RPBE": 1.0}}}, {"defect": "W as an interstitial, or on a site beside an interstitial Rh atom", "not_calculated": "The learned potential put this defect's forms, and any routes that it found, over 1 eV above another's."}], "result": {"in the perfect crystal": {"carried_in_r²SCAN_by": "W in place of Rh, with one Rh vacancy", "activation_energy_eV": {"r²SCAN": 4.17, "PBEsol": 4.44, "RPBE": 3.9}}, "along [-111]": {"carried_in_r²SCAN_by": "W in place of Rh, with one Rh vacancy", "activation_energy_eV": {"r²SCAN": 2.11, "PBEsol": 2.21, "RPBE": 1.91}}, "along [1-45]": {"carried_in_r²SCAN_by": "W in place of Rh, with one Rh vacancy", "activation_energy_eV": {"r²SCAN": 2.11, "PBEsol": 2.21, "RPBE": 1.91}}, "segregation_energy_eV_negative_if_bound": {"r²SCAN": -0.03, "PBEsol": -0.03, "RPBE": -0.03}, "easiest_top_over_the_lowest_state_in_the_perfect_crystal_eV": {"r²SCAN": 2.08, "PBEsol": 2.18, "RPBE": 1.88}, "easiest_direction_less_the_perfect_crystal_eV": {"r²SCAN": -2.06, "PBEsol": -2.23, "RPBE": -1.99}, "agreement": "The methods agree on the sign. In r²SCAN, PBEsol and RPBE the activation energy is lower along the boundary. They span 0.24 eV, or 11% of the largest.", "with_the_segregation_energy_counted": {"about": "That difference plus the segregation energy is the change in the activation energy of the flux of W, while it's dilute and in equilibrium with the perfect crystal. A strongly bound one soon fills its sites, and then gains less.", "easiest_direction_less_the_perfect_crystal_eV": {"r²SCAN": -2.09, "PBEsol": -2.26, "RPBE": -2.02}, "agreement": "The methods agree on the sign. In r²SCAN, PBEsol and RPBE that flux has a lower activation energy along the boundary. They span 0.24 eV, or 11% of the largest."}, "log10_rates": {"about": "The common logarithm of (kT/h) exp(−E/kT), per second, with that activation energy as E. The prefactor is assumed, and entropies and correlation are left out, so it may be off by a few powers of ten.", "at_100_C": {"easiest direction": {"r²SCAN": -15.6, "PBEsol": -17.0, "RPBE": -12.9, "spread": 4.1}, "perfect crystal": {"r²SCAN": -43.4, "PBEsol": -47.1, "RPBE": -39.8, "spread": 7.3}}, "at_400_C": {"easiest direction": {"r²SCAN": -2.7, "PBEsol": -3.4, "RPBE": -1.2, "spread": 2.2}, "perfect crystal": {"r²SCAN": -18.1, "PBEsol": -20.1, "RPBE": -16.1, "spread": 4.0}}}}, "structures": {"of": "W in place of Rh, with one Rh vacancy, at the boundary, relaxed in r²SCAN", "cell_A": [[8.7772, -4.1051, 0.0], [2.1943, 8.2103, 0.0], [0.0, 0.0, 24.8754]], "boundary_at_z_A": 12.44, "symbols": "Rh Rh Rh Rh Rh Rh Rh Rh Rh Rh Rh Rh Rh Rh Rh Rh Rh Rh Rh Rh Rh Rh Rh Rh Rh Rh Rh Rh Rh Rh Rh Rh Rh Rh Rh Rh Rh Rh Rh Rh Rh Rh Rh Rh Rh Rh Rh Rh Rh Rh Rh Rh Rh Rh Rh Rh Rh Rh Rh Rh Rh Rh Rh Rh Rh Rh Rh Rh Rh Rh Rh Rh Rh Rh Rh Rh Rh Rh Rh Rh Rh Rh Rh Rh Rh Rh Rh Rh Rh Rh Rh Rh Rh Rh Rh Rh Rh Rh Rh Rh Rh Rh Rh Rh Rh Rh Rh Rh Rh Rh Rh Rh Rh Rh Rh Rh Rh Rh Rh Rh Rh Rh Rh Rh Rh Rh Rh Rh Rh Rh Rh Rh Rh Rh Rh Rh Rh Rh Rh Rh Rh Rh W", "lowest_form_A": [[2.66, 3.67, 0.52], [0.66, 5.29, 0.85], [0.54, 2.43, 1.38], [-1.68, 3.95, 1.9], [1.61, 3.95, 22.97], [1.64, 6.53, 23.5], [-0.44, 1.18, 24.03], [-0.63, 3.67, 24.35], [9.25, 3.67, 0.52], [7.24, 5.29, 0.85], [7.12, 2.43, 1.38], [4.9, 3.95, 1.9], [8.19, 3.95, 22.97], [8.22, 6.53, 23.5], [6.14, 1.18, 24.03], [5.96, 3.67, 24.35], [7.05, 7.78, 0.52], [5.04, 9.39, 0.85], [4.93, 6.53, 1.38], [2.71, 8.06, 1.9], [6.0, 8.06, 22.97], [6.02, 10.64, 23.5], [3.95, 5.29, 24.03], [3.76, 7.78, 24.35], [2.75, 5.43, 2.43], [2.74, 2.77, 2.96], [0.54, 4.24, 3.42], [0.56, 1.61, 3.95], [-1.64, 3.07, 4.45], [2.75, 4.53, 4.99], [0.56, 5.99, 5.49], [0.56, 3.35, 5.98], [0.57, 0.72, 6.52], [2.75, 6.29, 7.02], [2.75, 3.67, 7.53], [0.58, 5.12, 8.04], [0.56, 2.49, 8.53], [-1.63, 3.94, 9.04], [2.74, 2.77, 10.04], [0.6, 4.23, 10.54], [0.58, 1.59, 11.09], [2.79, 7.13, 11.74], [2.78, 4.49, 12.01], [-0.43, 4.51, 12.96], [1.44, 2.65, 13.13], [1.62, 5.82, 13.83], [3.86, 4.28, 14.36], [-0.56, 2.77, 14.84], [-0.56, 5.45, 15.37], [1.64, 3.98, 15.8], [1.62, 6.62, 16.36], [3.81, 5.16, 16.86], [-0.57, 3.68, 17.38], [1.62, 2.22, 17.87], [1.63, 4.86, 18.37], [1.63, 7.48, 18.91], [-0.56, 1.9, 19.39], [-0.56, 4.55, 19.9], [1.64, 3.08, 20.41], [1.63, 5.72, 20.93], [3.82, 4.25, 21.45], [-0.56, 2.78, 21.92], [-0.55, 5.44, 22.44], [9.33, 5.43, 2.44], [9.32, 2.77, 2.95], [7.12, 4.24, 3.42], [7.14, 1.61, 3.94], [4.94, 3.07, 4.46], [9.34, 4.52, 4.99], [7.14, 5.99, 5.48], [7.14, 3.35, 5.97], [7.13, 0.73, 6.49], [9.34, 6.3, 6.99], [9.34, 3.65, 7.5], [7.14, 5.11, 8.02], [7.18, 2.47, 8.53], [4.93, 3.95, 9.04], [9.35, 5.41, 9.52], [9.38, 2.75, 10.07], [7.15, 4.25, 10.57], [7.15, 1.64, 11.06], [9.21, 7.0, 11.61], [9.41, 4.53, 11.94], [6.08, 4.55, 12.97], [8.06, 2.9, 13.24], [8.18, 5.83, 13.79], [10.44, 4.28, 14.3], [5.98, 2.77, 14.83], [6.01, 5.49, 15.35], [8.2, 3.98, 15.8], [8.21, 6.61, 16.35], [10.4, 5.14, 16.86], [6.02, 3.69, 17.37], [8.2, 2.22, 17.89], [8.22, 4.86, 18.37], [8.21, 7.48, 18.91], [6.02, 1.91, 19.39], [6.02, 4.55, 19.89], [8.22, 3.09, 20.42], [8.22, 5.72, 20.93], [10.4, 4.25, 21.46], [6.02, 2.78, 21.92], [6.03, 5.44, 22.44], [7.14, 9.54, 2.43], [7.13, 6.87, 2.95], [4.93, 8.35, 3.42], [4.94, 5.71, 3.95], [2.75, 7.18, 4.44], [7.14, 8.64, 4.97], [4.95, 10.08, 5.48], [4.94, 7.46, 5.97], [4.95, 4.84, 6.51], [7.14, 10.41, 6.99], [7.15, 7.77, 7.48], [4.94, 9.22, 8.03], [4.94, 6.57, 8.53], [2.79, 8.02, 9.1], [7.15, 9.52, 9.51], [7.14, 6.87, 10.02], [4.97, 8.33, 10.64], [4.95, 5.73, 11.04], [7.02, 11.12, 11.6], [7.23, 8.63, 11.94], [5.76, 7.07, 13.2], [5.96, 9.87, 13.78], [8.25, 8.38, 14.32], [3.79, 6.94, 14.81], [3.82, 9.54, 15.32], [6.02, 8.1, 15.81], [6.0, 10.71, 16.34], [8.2, 9.25, 16.86], [3.82, 7.79, 17.37], [6.01, 6.34, 17.89], [6.02, 8.97, 18.37], [6.01, 11.6, 18.89], [3.83, 6.01, 19.4], [3.83, 8.65, 19.9], [6.02, 7.19, 20.42], [6.02, 9.83, 20.92], [8.21, 8.36, 21.46], [3.82, 6.88, 21.92], [3.84, 9.54, 22.44], [2.76, 5.44, 9.62]], "top_of_the_easiest_route_A": [[2.66, 3.67, 0.52], [0.66, 5.29, 0.85], [0.54, 2.43, 1.38], [-1.68, 3.95, 1.9], [1.61, 3.95, 22.97], [1.64, 6.53, 23.5], [-0.44, 1.18, 24.03], [-0.63, 3.67, 24.35], [9.25, 3.67, 0.52], [7.24, 5.29, 0.85], [7.12, 2.43, 1.38], [4.9, 3.95, 1.9], [8.19, 3.95, 22.97], [8.22, 6.53, 23.5], [6.14, 1.18, 24.03], [5.96, 3.67, 24.35], [7.05, 7.78, 0.52], [5.04, 9.39, 0.85], [4.93, 6.53, 1.38], [2.71, 8.06, 1.9], [6.0, 8.06, 22.97], [6.02, 10.64, 23.5], [3.95, 5.29, 24.03], [3.76, 7.78, 24.35], [2.75, 5.44, 2.42], [2.74, 2.77, 2.94], [0.54, 4.25, 3.41], [0.56, 1.61, 3.94], [-1.64, 3.08, 4.45], [2.75, 4.54, 4.95], [0.56, 6.0, 5.46], [0.55, 3.36, 5.96], [0.56, 0.74, 6.48], [2.74, 6.34, 6.93], [2.75, 3.65, 7.45], [0.55, 5.13, 7.99], [0.56, 2.5, 8.5], [-1.64, 3.97, 9.04], [2.8, 5.41, 9.38], [2.74, 2.82, 10.04], [0.56, 4.24, 10.57], [0.61, 1.65, 11.01], [-0.43, 4.52, 12.97], [1.93, 3.27, 12.69], [1.61, 5.74, 14.0], [3.85, 4.26, 14.28], [-0.53, 2.77, 14.84], [-0.59, 5.41, 15.4], [1.64, 3.93, 15.85], [1.62, 6.62, 16.45], [3.82, 5.12, 16.85], [-0.57, 3.66, 17.4], [1.63, 2.2, 17.89], [1.64, 4.84, 18.39], [1.63, 7.48, 18.94], [-0.56, 1.89, 19.41], [-0.56, 4.53, 19.91], [1.64, 3.07, 20.42], [1.64, 5.71, 20.93], [3.82, 4.24, 21.45], [-0.56, 2.77, 21.93], [-0.55, 5.43, 22.45], [9.33, 5.44, 2.43], [9.32, 2.78, 2.95], [7.12, 4.25, 3.41], [7.14, 1.62, 3.94], [4.95, 3.08, 4.45], [9.33, 4.55, 4.97], [7.14, 6.0, 5.48], [7.14, 3.37, 5.96], [7.15, 0.75, 6.49], [9.33, 6.32, 6.99], [9.34, 3.66, 7.49], [7.15, 5.13, 8.03], [7.16, 2.5, 8.53], [4.98, 3.97, 9.07], [9.36, 5.41, 9.52], [9.42, 2.75, 10.09], [7.22, 4.26, 10.59], [7.12, 1.69, 11.09], [9.22, 6.98, 11.63], [9.6, 4.47, 11.95], [6.1, 4.57, 12.94], [8.1, 2.92, 13.27], [8.24, 5.74, 13.78], [10.42, 4.26, 14.4], [5.98, 2.76, 14.82], [6.03, 5.44, 15.37], [8.19, 3.94, 15.84], [8.22, 6.59, 16.34], [10.41, 5.14, 16.87], [6.01, 3.67, 17.39], [8.2, 2.21, 17.91], [8.22, 4.84, 18.39], [8.21, 7.46, 18.91], [6.02, 1.89, 19.4], [6.03, 4.54, 19.9], [8.22, 3.08, 20.44], [8.22, 5.72, 20.94], [10.4, 4.24, 21.47], [6.02, 2.78, 21.93], [6.03, 5.43, 22.44], [7.14, 9.54, 2.43], [7.12, 6.88, 2.95], [4.93, 8.35, 3.41], [4.94, 5.72, 3.94], [2.75, 7.19, 4.44], [7.14, 8.65, 4.97], [4.96, 10.11, 5.47], [4.95, 7.48, 5.97], [4.95, 4.85, 6.5], [7.15, 10.43, 6.99], [7.14, 7.78, 7.5], [4.95, 9.25, 8.02], [4.96, 6.61, 8.52], [2.78, 8.07, 9.02], [7.15, 9.58, 9.52], [7.14, 6.88, 10.04], [4.99, 8.39, 10.52], [4.81, 5.78, 11.11], [6.9, 11.18, 11.67], [7.21, 8.66, 11.92], [3.41, 7.8, 12.51], [5.88, 7.08, 13.31], [5.94, 9.85, 13.79], [8.24, 8.34, 14.3], [3.83, 6.89, 14.89], [3.81, 9.55, 15.28], [6.02, 8.08, 15.83], [6.0, 10.69, 16.34], [8.2, 9.23, 16.87], [3.82, 7.79, 17.39], [6.03, 6.32, 17.89], [6.02, 8.95, 18.38], [6.02, 11.57, 18.9], [3.83, 6.0, 19.39], [3.83, 8.64, 19.92], [6.02, 7.18, 20.42], [6.02, 9.82, 20.94], [8.21, 8.35, 21.46], [3.82, 6.88, 21.93], [3.84, 9.54, 22.45], [2.4, 5.68, 11.76]]}, "run_times": ["search for forms and paths on the learned potential PET-MAD, 17 runs (107 to 144 atoms): 2 to 2,381 s each on 8 vCPUs (AMD EPYC, Intel Xeon).", "search for forms and paths on the learned potential PET-MAD, 2 runs (143 to 145 atoms): 1,845 to 3,009 s each on 16 vCPUs (AMD EPYC, Intel Xeon).", "force constants on the learned potential PET-MAD, from which DFT's optimiser starts, 12 runs (143 to 144 atoms): 56 to 218 s each on 8 vCPUs (AMD EPYC, Intel Xeon).", "r²SCAN relaxations of forms, paths and saddles in the DFT code, 15 runs (143 to 144 atoms): 12 to 141 s each on one H100.", "r²SCAN single point, with a search for lower electronic states, in the DFT code, 17 runs (107 to 144 atoms): 35 to 58 s each on one H100.", "PBEsol stresses of the perfect crystal, for its lattice, in the DFT code (1 atoms): 6 s on 16 vCPUs (AMD EPYC).", "PBEsol single point, with a search for lower electronic states, in the DFT code, 5 runs (143 to 144 atoms): 24 to 26 s each on one H100.", "RPBE stresses of the perfect crystal, for its lattice, in the DFT code (1 atoms): 5 s on 16 vCPUs (AMD EPYC).", "RPBE single point, with a search for lower electronic states, in the DFT code, 5 runs (143 to 144 atoms): 26 to 29 s each on one H100.", "r²SCAN single point, with a search for lower electronic states, in the DFT code, 2 runs (108 to 144 atoms): 39 to 45 s each on one H200.", "PBEsol single point, with a search for lower electronic states, in the DFT code (144 atoms): 28 s on one H200.", "RPBE single point, with a search for lower electronic states, in the DFT code (144 atoms): 24 s on one H200.", "r²SCAN relaxations of forms, paths and saddles in the DFT code, 5 runs (107 to 108 atoms): 212 to 485 s each on 8 vCPUs (AMD EPYC, Intel Xeon).", "PBEsol single point, with a search for lower electronic states, in the DFT code, 5 runs (107 to 108 atoms): 139 to 406 s each on 8 vCPUs (AMD EPYC, AMD EPYC 9755, Intel Xeon, Intel Xeon 6975P-C).", "RPBE single point, with a search for lower electronic states, in the DFT code, 5 runs (107 to 108 atoms): 259 to 423 s each on 8 vCPUs (AMD EPYC, AMD EPYC 9755, Intel Xeon, Intel Xeon 6975P-C)."]}